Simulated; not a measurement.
{"subject": "Segregation of N to the Σ7 (21-30)[0001] symmetric tilt boundary of Ru (hcp)", "series": ["Guests at the Σ7 (21-30)[0001] symmetric tilt boundary of Ru (hcp), in which the guest changes", "N at the grain boundaries of Ru (hcp), in which the boundary changes", "N at the Σ7 (21-30)[0001] symmetric tilt boundary of hcp metals, in which the host changes"], "method": "Plane-wave PAW r²SCAN, at a cutoff of 510 eV, with no spin–orbit coupling, zero-point energy or entropy. The periodic cell has 108 sites and one guest for every 0.61 nm² of the boundary, 8.3 Å from its images. Its size is fixed, and its second boundary, whose atoms are held, is 12.2 Å away. The learned potential PET-MAD proposed forms at the boundary from 80 starts. r²SCAN relaxed 7 of those forms, mostly the likeliest to be lowest. The perfect crystal, in a cell of 96 sites, was searched likewise. The starts had the guest both on sites and in holes, and an atom that it replaces goes to the perfect crystal. A guest beside a vacancy wasn't tried, and a large one may lie lower there. Relaxations ran to 0.015 eV/Å, looser than the program's default, on 6 k-points with a Gaussian smearing of 0.25 eV. Each energy is a single point on 39 k-points, at a smearing of 0.15 eV, with a search for lower electronic states, extrapolated to no smearing. In those the program solves a few k-points and interpolates to the rest, which isn't its default, and the search's trials take a coarser mesh. The other cells' meshes are about as dense. The other methods are such single points on r²SCAN's lowest structures, scaled to their own volume of Ru: PBEsol (480 eV, lengths × 0.9954) and RPBE (480 eV, lengths × 1.0116). Neighbours are an element's atoms up to 1.25 times as far as its nearest. A segregation energy is a form's energy less that of the guest's lowest form in the perfect crystal, so a negative one means that the boundary binds it. Whether the guest would dissolve or precipitate isn't tested.", "known_errors": "In our tests on 14 cases in metals, twice the area moved the lowest segregation energy by 0.04 eV on average (6% of the mean size, and at most 0.20 eV), and the change in the work of separation by 0.05 eV on average (5% of the mean size, and at most 0.39 eV). Harder searches on other potentials found a form over 0.05 eV lower, in the bulk or at the boundary, in none of 40 random cases, and on the faces in 1 of 40.", "lab_check": "This sort missed its lab check, of segregation energies in metals. Differences between guests' enthalpies in one metal were off by 0.43 eV, or 139% of their measured size. The median of three of our higher-energy boundaries stood for a polycrystal. Ours is the lowest site's energy at 0 K, while a measurement is made hot, and averages over many sites.", "clean_boundary": {"method": "r²SCAN", "crystal": "hcp", "sigma": 7, "disorientation_deg": 21.79, "energy_J_m2": 1.841, "excess_volume_A": 0.29, "work_of_separation_J_m2": 5.22, "roomiest_hole_radius_A": 2.02, "roomiest_hole_radius_in_the_bulk_A": 1.89, "repeat_in_coincidence_cells": 1, "found_by": "A search of 1,330 trials on interatomic potentials, ranked by the learned PET-MAD, varied the grains' slide, the boundary's number of atoms and its repeat, at the crystal's composition. r²SCAN relaxed the lowest candidates, and this is the lowest of those that ended soundly, or the simplest that ties with it."}, "in_the_perfect_crystal": [{"form": "interstitial", "r²SCAN": {"nearest_site_of_the_clean_cell_A": 1.89, "guest_to_neighbours_A": {"Ru": [2.0, 2.01, 2.01, 2.01, 2.01, 2.01]}, "guest_Voronoi_volume_A3": 8.1, "largest_move_of_the_host_A": 0.12, "guest_Bader_charge_e": -1.13}}, {"form": "interstitial", "r²SCAN": {"nearest_site_of_the_clean_cell_A": 1.5, "guest_to_neighbours_A": {"Ru": [1.84, 1.87, 1.87, 1.87]}, "guest_Voronoi_volume_A3": 9.5, "largest_move_of_the_host_A": 0.33, "guest_Bader_charge_e": -0.99, "above_the_lowest_eV": 0.19}}], "at_the_boundary": [{"form": "interstitial, 0.6 Å from the plane", "such_places_per_nm2": 6.56, "r²SCAN": {"nearest_site_of_the_clean_cell_A": 1.54, "guest_to_neighbours_A": {"Ru": [1.93, 2.02, 2.02, 2.1, 2.14]}, "guest_Voronoi_volume_A3": 10.3, "largest_move_of_the_host_A": 0.58, "guest_Bader_charge_e": -1.04, "segregation_energy_eV": -1.74}}, {"form": "interstitial, 0.8 Å from the plane", "such_places_per_nm2": 6.56, "r²SCAN": {"nearest_site_of_the_clean_cell_A": 1.86, "guest_to_neighbours_A": {"Ru": [1.97, 1.99, 1.99, 2.09, 2.26]}, "guest_Voronoi_volume_A3": 9.9, "largest_move_of_the_host_A": 0.19, "guest_Bader_charge_e": -1.02, "segregation_energy_eV": -1.54}}, {"form": "interstitial, 1.9 Å from the plane", "such_places_per_nm2": 3.28, "r²SCAN": {"nearest_site_of_the_clean_cell_A": 1.12, "guest_to_neighbours_A": {"Ru": [1.9, 1.95, 1.97, 2.05, 2.37]}, "guest_Voronoi_volume_A3": 10.3, "largest_move_of_the_host_A": 0.83, "guest_Bader_charge_e": -1.03, "segregation_energy_eV": -1.47}}, {"form": "interstitial, 2.1 Å from the plane", "such_places_per_nm2": 6.56, "r²SCAN": {"nearest_site_of_the_clean_cell_A": 1.29, "guest_to_neighbours_A": {"Ru": [1.96, 2.02, 2.03, 2.06, 2.17]}, "guest_Voronoi_volume_A3": 9.8, "largest_move_of_the_host_A": 0.69, "guest_Bader_charge_e": -1.02, "segregation_energy_eV": -1.46}}, {"form": "interstitial, 0.7 Å from the plane", "such_places_per_nm2": 6.56, "r²SCAN": {"nearest_site_of_the_clean_cell_A": 1.79, "guest_to_neighbours_A": {"Ru": [1.91, 1.97, 1.98, 1.98]}, "guest_Voronoi_volume_A3": 10.4, "largest_move_of_the_host_A": 0.18, "guest_Bader_charge_e": -1.01, "segregation_energy_eV": -1.41}}, {"form": "interstitial, 0.3 Å from the plane", "such_places_per_nm2": 6.56, "r²SCAN": {"nearest_site_of_the_clean_cell_A": 1.76, "guest_to_neighbours_A": {"Ru": [1.92, 1.97, 1.99, 2.04]}, "guest_Voronoi_volume_A3": 10.4, "largest_move_of_the_host_A": 0.24, "guest_Bader_charge_e": -1.03, "segregation_energy_eV": -1.29}}], "lowest_form": {"segregation_energy_eV": {"r²SCAN": -1.74, "PBEsol": -1.74, "RPBE": -1.58}, "agreement": "The methods agree on the sign. In r²SCAN, PBEsol and RPBE the boundary binds the guest. They span 0.16 eV, or 9% of the largest."}, "cohesion": {"method": "The cell is parted at the weakest cut that was found for the clean boundary (others may be as weak) by 13 Å of vacuum, with a dipole correction, and relaxed. The change in the work of separation is the guest's energy on the faces less that in its lowest form at the boundary (Rice and Wang's measure), so a positive one strengthens it and a negative one embrittles it. This is ideal brittle parting, with no plasticity, and it matters only as far as the guest gathers there. r²SCAN relaxed 8 of the potential's forms on the faces.", "lab_check": "This sort passed its lab check, of the sign of a guest's effect on cohesion in metals. Most of those measurements are loose, and the size of the change is unchecked.", "doubts": ["Some of these results are doubtful; see the notes after them."], "with_the_guest_in_its_lowest_form_on_or_just_under_either_face": {"form": "added, 0.2 Å beyond the outermost plane of a face", "r²SCAN": {"guest_to_neighbours_A": {"Ru": [1.94, 2.03, 2.17, 2.17]}, "largest_move_of_the_host_A": 0.07, "guest_Bader_charge_e": -1.01, "change_in_work_function_eV": 0.14, "segregation_energy_eV": -2.71}, "change_in_work_of_separation_eV_per_guest": {"r²SCAN": -0.97, "PBEsol": -1.07, "RPBE": -1.14}, "at_this_coverage": {"r²SCAN": {"J_m2": -0.25, "percent_of_the_clean_work": -4.9}}, "agreement": "The methods agree on the sign. In r²SCAN, PBEsol and RPBE it lowers the work of this parting, which may not be the easiest. They span 0.17 eV, or 15% of the largest."}, "with_the_guest_left_where_that_cut_finds_it": {"form": "added, 1.0 Å beyond the outermost plane of a face", "r²SCAN": {"guest_to_neighbours_A": {"Ru": [1.8, 1.83]}, "largest_move_of_the_host_A": 0.22, "guest_Bader_charge_e": -0.78, "change_in_work_function_eV": 0.5, "segregation_energy_eV": -2.29}, "change_in_work_of_separation_eV_per_guest": {"r²SCAN": -0.55, "PBEsol": -0.5, "RPBE": -0.8}, "at_this_coverage": {"r²SCAN": {"J_m2": -0.14, "percent_of_the_clean_work": -2.8}}, "agreement": "The methods agree on the sign. In r²SCAN, PBEsol and RPBE it lowers the work of this parting, which may not be the easiest. They span 0.30 eV, or 38% of the largest."}, "notes_on_the_results": {"doubts": ["A form on the faces that relaxed about 0.1 eV lower isn't counted, since in it the guest and another defect lie apart.", "In r²SCAN, PBEsol and RPBE, on the faces, the cell without the guest is magnetic, which may be an artefact."]}}, "structure": {"about": "The lowest form at the boundary, relaxed in r²SCAN, in Å, from the guest outwards. The boundary is normal to z.", "cell": [[4.262, 7.154, 0.0], [-4.262, 7.154, 0.0], [0.0, 0.0, 24.483]], "atoms": "N 0.00 0.00 0.00; Ru -1.93 0.05 -0.01; Ru 0.66 0.88 -1.69; Ru 0.67 0.95 1.66; Ru 0.71 -1.59 1.17; Ru 0.66 -1.61 -1.26; Ru 2.89 -0.02 0.30; Ru -1.51 -2.58 -0.03; Ru 0.64 3.00 -0.03; Ru -1.52 2.38 -1.51; Ru -1.51 2.44 1.45; Ru -1.49 0.38 3.26; Ru -1.51 0.32 -3.31; Ru -1.49 -2.17 2.53; Ru -1.51 -2.24 -2.60; Ru 0.63 -1.14 3.68; Ru 2.76 2.36 -1.47; Ru 2.77 2.44 1.45; Ru 0.62 -1.20 -3.76; Ru -3.64 0.95 1.74; Ru -3.67 0.88 -1.76; Ru 0.63 -4.17 -0.03; Ru 2.77 0.38 3.21; Ru 2.76 0.31 -3.33; Ru 2.77 -2.19 2.55; Ru 0.64 3.37 -2.74; Ru 0.64 3.43 2.69; Ru 2.76 -2.25 -2.63; Ru 0.64 -3.71 2.70; Ru 0.65 1.39 4.43; Ru 0.62 -3.77 -2.75; Ru 0.63 1.34 -4.50; Ru -1.49 4.56 -0.06; Ru -1.49 2.93 4.16; Ru -1.50 2.87 -4.21; Ru -1.49 -1.65 5.13; Ru -1.50 -1.73 -5.20; Ru 0.60 5.54 1.17; Ru 0.60 5.56 -1.23; Ru 2.77 -1.64 5.13; Ru -1.49 -4.22 4.16; Ru 2.76 -1.73 -5.20; Ru -1.49 0.88 5.89; Ru -1.50 -4.29 -4.21; Ru -1.50 0.81 -5.96; Ru 0.64 -3.18 5.37; Ru 0.63 -3.26 -5.43; Ru 0.64 -0.64 6.31; Ru 0.63 -0.71 -6.36; Ru 2.77 0.88 5.90; Ru 2.76 0.81 -5.96; Ru 0.64 3.97 5.37; Ru 0.63 3.90 -5.43; Ru 0.64 5.96 -3.76; Ru 0.64 6.03 3.68; Ru 0.64 -5.76 4.43; Ru -3.63 -0.63 6.31; Ru 0.64 1.91 7.05; Ru -3.63 -0.71 -6.36; Ru 0.63 -5.82 -4.50; Ru 0.63 1.83 -7.14; Ru -1.49 3.45 6.83; Ru -1.50 3.36 -6.89; Ru -1.49 -3.71 6.83; Ru -1.50 -3.79 -6.89; Ru -1.50 -1.16 7.79; Ru -1.50 -1.23 -7.84; Ru 2.77 -1.16 7.79; Ru 2.76 -1.23 -7.84; Ru 0.64 -2.69 8.06; Ru 0.63 -2.77 -8.11; Ru -1.49 1.40 8.49; Ru -1.50 1.30 -8.58; Ru 0.64 -5.25 7.05; Ru 0.63 -5.33 -7.14; Ru 0.64 -0.12 8.94; Ru 2.77 1.40 8.49; Ru 0.63 -0.22 -9.05; Ru 2.76 1.30 -8.59; Ru 0.64 4.46 8.06; Ru 0.63 4.39 -8.10; Ru -3.63 -0.12 8.94; Ru -3.63 -0.21 -9.04; Ru 0.63 2.41 9.65; Ru 0.63 2.33 -9.74; Ru -1.50 -3.17 9.54; Ru -1.50 -3.28 -9.57; Ru -1.50 3.87 -9.57; Ru -1.50 3.98 9.54; Ru -1.50 -0.77 -10.53; Ru -1.50 -0.62 10.56; Ru 0.63 -4.74 9.65; Ru 0.63 -4.83 -9.74; Ru 2.76 -0.77 -10.53; Ru 2.77 -0.62 10.56; Ru 0.63 -2.08 10.81; Ru 0.63 -2.25 -10.80; Ru -1.50 1.74 11.01; Ru -1.50 1.77 -11.09; Ru 2.77 1.74 11.01; Ru 2.77 1.77 -11.09; Ru 0.63 4.90 -10.80; Ru 0.63 0.21 -11.88; Ru 0.63 5.07 10.81; Ru -3.63 0.21 -11.88; Ru 0.63 2.80 12.18; Ru -1.50 -2.76 12.21; Ru 0.63 -4.36 12.18; Ru -1.50 4.39 12.21"}, "run_times": ["relaxations with the learned potential PET-MAD, which propose the guest's sites, 3 runs (96 to 108 atoms): 95 to 246 s each on 16 vCPUs (AMD EPYC).", "r²SCAN relaxation, 15 runs (96 to 109 atoms): 80 to 714 s each on 8 vCPUs (AMD EPYC).", "r²SCAN single point, with a search for lower electronic states, in the DFT code, 3 runs (96 to 97 atoms): 664 to 996 s each on 8 vCPUs (AMD EPYC).", "PBEsol stresses of the perfect crystal, for its lattice, in the DFT code (2 atoms): 13 s on 16 vCPUs (AMD EPYC).", "PBEsol single point, with a search for lower electronic states, in the DFT code, 2 runs (96 to 97 atoms): 510 to 578 s each on 8 vCPUs (AMD EPYC).", "RPBE stresses of the perfect crystal, for its lattice, in the DFT code (2 atoms): 13 s on 16 vCPUs (AMD EPYC).", "RPBE single point, with a search for lower electronic states, in the DFT code, 2 runs (96 to 97 atoms): 440 to 588 s each on 8 vCPUs (AMD EPYC).", "r²SCAN single point, with a search for lower electronic states, in the DFT code, 8 runs (108 to 109 atoms): 39 to 163 s each on one H200.", "r²SCAN single point, with a search for lower electronic states, in the DFT code, 2 runs (109 atoms): 43 to 44 s each on one H100.", "PBEsol single point, with a search for lower electronic states, in the DFT code, 3 runs (108 to 109 atoms): 20 to 53 s each on one H200.", "RPBE single point, with a search for lower electronic states, in the DFT code, 5 runs (108 to 109 atoms): 22 to 75 s each on one H200.", "r²SCAN relaxation (108 atoms): 507 s on 16 vCPUs (AMD EPYC).", "r²SCAN relaxation, 5 runs (108 to 109 atoms): 27 to 50 s each on one H100.", "r²SCAN relaxation, 4 runs (108 to 109 atoms): 27 to 32 s each on one H200.", "PBEsol single point, with a search for lower electronic states, in the DFT code, 2 runs (108 to 109 atoms): 65 to 66 s each on one H100."]}